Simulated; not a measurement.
{"formula": "Cs6VAs4", "space_group": "P6_3mc", "property": "magnetic ground state among collinear orders", "method": {"name": "r²SCAN+rVV10", "program": "dft", "known_error": "On metals of V to Ni other than oxides and halides in our tests, it told rightly whether a magnet has a net moment or is an antiferromagnet in 82 of 96, made strong magnets' net moments 14% too large on average, and gave moments to 13 of 22 that have no magnetic order. Its competing phases and elements may have used any of our builds. Put on one zero, their energies agreed within 0.13 meV per atom in nine of ten, but about one magnetic run in fifty ended in another state."}, "notes": ["The moments are spins alone, and a site's is that within a sphere whose radius is about 0.4 of its atom's shortest bond.", "A label such as As1 counts that element's sites, in the structure's order.", "Plain r²SCAN's moments in the antiferromagnetic metals that we tested were about right where the measured ones are large, but 1 to 2 μB too high where those are about 2 μB or less. Plain r²SCAN also gives moments, small or large, to many metals that have no magnetic order."], "caution": "Some of these results are doubtful; see the notes after them.", "values": {"magnetic_order": "antiferromagnetic", "kind_of_order_is_decided_in_this_method": false, "net_moment_μB_per_formula_unit": 0.0, "site_moments_μB": {"V": [0.24, -0.24], "As1": [0.07, -0.07], "As2": [0.1, -0.1]}, "list_of_orders": [{"order": "the ground state's order (spins opposed in 1/3 of the V–V pairs at 7.66 Å)", "energy_meV_per_magnetic_atom": -0.7}, {"order": "parallel spins", "energy_meV_per_magnetic_atom": 0}, {"order": "spins opposed in half of the V–V pairs at 7.66 Å", "energy_meV_per_magnetic_atom": 1.5}, {"order": "spins opposed in 2/3 of the V–V pairs at 7.66 Å", "energy_meV_per_magnetic_atom": 2.0}, {"order": "spins opposed in all of the V–V pairs at 7.66 Å", "energy_meV_per_magnetic_atom": 8.3}]}, "structure": {"cell": {"a": 10.821, "c": 8.859}, "sites": [["Cs", "6c", 0.1437, 0.8563, 0], ["Cs", "6c", 0.4637, 0.5363, 0.3108], ["V", "2b", "1/3", "2/3", 0.71], ["As", "2b", "1/3", "2/3", 0.9749], ["As", "6c", 0.2132, 0.7868, 0.6254]], "relaxed_in": "r²SCAN+rVV10", "starting_structure": "a guess, made by putting other elements into another crystal's structure, and relaxing or resizing it with learned potentials"}, "ground_state": {"method": "r²SCAN+rVV10", "program": "dft", "energy_above_hull_meV_per_atom": 13}, "notes_on_the_results": {"notes": ["By their coarse meshes of k-points, the list's energies can be several meV off.", "The magnetic order is undecided, since the lowest states are too close to rank with confidence. One of them has a net moment of 0.9 μB per formula unit, and the values are for another. Spins are opposed in 1/3 of the V–V pairs at 7.66 Å and in none at 8.86 Å. The spins form (100) layers 3.1 to 6.2 Å apart, two up and two down. With its spins parallel, the net moment is 0.88 μB per formula unit, which counts the spin outside the spheres too. DFT often gives a metal weak moments that the real one lacks, so this one's may not be real.", "This is the lowest state found from six collinear starts. The list's distances and energies, per V, are from rougher runs with fewer k-points, on the structure relaxed from parallel spins. With the full k-points, and relaxed only where that promised a gain, this state lies 0.9 meV per V below parallel spins. Relaxing this order promised next to no gain, so its structure is the one to which the parallel start relaxed. The list leaves out the state without moments, which lies at +10.9.", "The ground state's Fermi level lies about 0.3 eV below a gap of about 0.5 eV, with 4 holes between them for every 44 atoms."]}}